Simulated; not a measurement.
{"formula": "Zr6TaRh5", "space_group": "Immm", "property": "plasma frequency and Fermi velocity", "method": {"name": "r²SCAN", "program": "The DFT code and BoltzTraP2 26.3.1", "known_error": "In our tests on 28 metals, its plasma frequencies missed the measured ones by 13% in the median and were mostly too high, most of all in the magnets Fe and FeSn, at 1.7 and 2.6 times the measured."}, "notes": ["BoltzTraP2 interpolated the bands from 2800 irreducible k-points. The sums over the Fermi surface are at 300 K, without spin–orbit coupling. The plasma frequency is Drude's, unscreened. All electrons are taken to have one mean free path λ, which isn't calculated. Correlations that make electrons heavier are left out."], "structure": {"cell": {"a": 4.64, "b": 6.691, "c": 13.869}, "sites": [["Zr", "4g", 0, 0.2522, 0], ["Zr", "8l", 0, 0.2492, 0.3325], ["Ta", "2b", 0, 0.5, 0.5], ["Rh", "2c", 0.5, 0.5, 0], ["Rh", "4i", 0, 0, 0.1677], ["Rh", "4j", 0.5, 0, 0.3309]], "relaxed_in": "r²SCAN", "starting_structure": "a guess, made by putting other elements into a known structure and scaling its cell"}, "values": {"plasma_frequency_eV": 3.62, "rms_fermi_velocity_1e5_m_per_s": 3.41, "resistivity_times_mean_free_path_1e-16_ohm_m2": 14.0, "lowest_plasma_frequency_eV": 3.19, "highest_plasma_frequency_eV": 4.11, "resistivity_times_mean_free_path_along_best_axis_1e-16_ohm_m2": 11.5, "resistivity_times_mean_free_path_along_worst_axis_1e-16_ohm_m2": 17.2}, "ground_state": {"method": "r²SCAN", "program": "dft", "energy_above_hull_meV_per_atom": 75, "magnetic_order": "none"}, "notes_on_the_results": {"notes": ["The plasma frequency is 4.11 eV along b, 3.50 along a and 3.19 along c, with a root mean square of 3.62. On their own k-mesh, these sums have 0.77 states per eV and atom at the Fermi level.", "The resistivity times λ is 11.5 × 10⁻¹⁶ Ω m² along b, 14.5 along a and 17.2 along c, with a harmonic mean of 14.0."]}, "run_times": {"this_property": ["r²SCAN single point with band energies, 12 runs (12 atoms, 192 k-points): from 10 s (bands at 66 k-points) to 37 s (bands at 933 k-points) on 16 vCPUs (AMD EPYC), summing to 5.1 min.", "BoltzTraP2, band interpolation and Boltzmann transport, 5 runs (12 atoms, 9 bands): from 3 s (66 irreducible k-points) to 47 s (2,800 irreducible k-points) on 4 vCPUs (Intel Xeon), summing to 66 s.", "Together these used 86 vCPU-minutes."]}}